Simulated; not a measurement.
{"formula": "Sc8AgTe3", "space_group": "Pm", "property": "Bader charges", "method": {"name": "r²SCAN, with Bader's analysis of the density", "program": "our DFT code", "known_error": "In our tests on over 100 crystals, our DFT code's and VASP's mean charges of an element differed by 0.01 e in the median, and by about 0.3 e at most, in perchlorates, where our DFT code's match a calculation with all the electrons."}, "notes": ["Sites are numbered by element in the order of the structure's list, and are given only where an element's atoms differ by 0.05 e or more.", "A Bader charge is not an oxidation state: in a salt it's usually smaller, and in an alloy it also counts how the atoms share the space.", "Our own script averages the atoms' charges, and gives any maximum of the density on a bond between two like atoms of a non-metal or metalloid to those atoms.", "Electrons between the atoms, as in an electride, count as an atom's unless the density has a maximum there.", "The values leave out spin–orbit coupling."], "caution": "The crystal's structure or ground state is in some doubt; see the notes after the results.", "structure": {"cell": {"a": 10.762, "b": 3.89, "c": 20.3, "beta": 90.27}, "sites": [["Sc", "1a", 0, 0, 0], ["Sc", "1a", 0.0049, 0, 0.5001], ["Sc", "1a", 0.1427, 0, 0.7622], ["Sc", "1a", 0.2801, 0, 0.1062], ["Sc", "1a", 0.317, 0, 0.9068], ["Sc", "1a", 0.3642, 0, 0.3019], ["Sc", "1a", 0.4303, 0, 0.6622], ["Sc", "1a", 0.588, 0, 0.1612], ["Sc", "1a", 0.6258, 0, 0.797], ["Sc", "1a", 0.6867, 0, 0.4069], ["Sc", "1a", 0.7181, 0, 0.6073], ["Sc", "1a", 0.8591, 0, 0.2605], ["Sc", "1b", 0.0732, 0.5, 0.8768], ["Sc", "1b", 0.1234, 0.5, 0.2418], ["Sc", "1b", 0.187, 0.5, 0.6317], ["Sc", "1b", 0.2172, 0.5, 0.4304], ["Sc", "1b", 0.3601, 0.5, 0.7767], ["Sc", "1b", 0.4987, 0.5, 0.04], ["Sc", "1b", 0.5054, 0.5, 0.5388], ["Sc", "1b", 0.6426, 0.5, 0.2776], ["Sc", "1b", 0.7853, 0.5, 0.9307], ["Sc", "1b", 0.8161, 0.5, 0.1317], ["Sc", "1b", 0.8767, 0.5, 0.7416], ["Sc", "1b", 0.9255, 0.5, 0.3766], ["Ag", "1a", 0.1071, 0, 0.3473], ["Ag", "1a", 0.8894, 0, 0.8462], ["Ag", "1b", 0.6137, 0.5, 0.6921], ["Te", "1a", 0.0241, 0, 0.1441], ["Te", "1a", 0.2898, 0, 0.5346], ["Te", "1a", 0.7153, 0, 0.0338], ["Te", "1a", 0.981, 0, 0.6436], ["Te", "1b", 0.214, 0.5, 0.0037], ["Te", "1b", 0.3925, 0.5, 0.1945], ["Te", "1b", 0.4805, 0.5, 0.3948], ["Te", "1b", 0.5224, 0.5, 0.8955], ["Te", "1b", 0.7898, 0.5, 0.5038]], "relaxed_in": "r²SCAN", "starting_structure": "a guess, made by putting other elements into another crystal's structure, and relaxing or resizing it with learned potentials"}, "values": {"mean_charges_e": {"Sc": 0.97, "Ag": -2.59, "Te": -1.72}, "charges_of_unlike_sites_e": {"Sc1": 1.22, "Sc2": 1.22, "Sc3": 0.38, "Sc4": 0.98, "Sc5": 0.74, "Sc6": 1.35, "Sc7": 1.05, "Sc8": 0.52, "Sc9": 1.44, "Sc10": 0.74, "Sc11": 1.08, "Sc12": 0.66, "Sc13": 1.05, "Sc14": 1.39, "Sc15": 0.74, "Sc16": 1.1, "Sc17": 0.39, "Sc18": 1.18, "Sc19": 1.22, "Sc20": 0.27, "Sc21": 1.09, "Sc22": 0.92, "Sc23": 1.45, "Sc24": 1.04, "Te1": -1.66, "Te2": -1.74, "Te3": -1.72, "Te4": -1.62, "Te5": -1.78, "Te6": -1.97, "Te7": -1.62, "Te8": -1.62, "Te9": -1.75}, "mean_basin_volumes_Å3": {"Sc": 17.0, "Ag": 36.5, "Te": 37.0}}, "ground_state": {"method": "r²SCAN", "program": "our DFT code", "energy_above_hull_meV_per_atom": 6, "magnetic_order": "ferrimagnetic", "kind_of_order_is_decided_in_this_method": false}, "notes_on_the_results": {"notes": ["The remaining notes are on the crystal's structure and ground state.", "The magnetic order is undecided, since the lowest states are too close to rank with confidence. DFT often gives a metal weak moments that the real one lacks, so this one's may not be real."]}, "run_times": {"this_property": ["Our DFT code, r²SCAN single point with Bader charges (36 atoms, 120 k-points, spin-polarised): 28 min on 16 vCPUs (Intel Xeon)."]}}